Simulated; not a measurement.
{"material": "P6₃mc BeO(10-10) on P6₃/mmc Li₃As(10-10)", "family": "junctions of semiconductors and insulators", "design": {"substrate": "Li3As", "film": "BeO", "fit": 1}, "method": "One abrupt interface between two stoichiometric slabs in vacuum, at 0 K, with the film strained to the substrate. Indices are on the axes of each space group's standard setting. Each crystal was relaxed beforehand in r²SCAN+rVV10 in VASP. The learned potential PET-MAD ranked its faces and endings, and with D3 chose the arrangement, and but for magnetic metals and some other magnets set the film's thinning and inner displacements and each slab's far face, which DFT holds as they are. r²SCAN+rVV10 in our DFT code (PAW, 480 eV, dipole correction) relaxed up to 6 Å on each side of the interface, and the same atoms of each slab alone, for up to three pairs of endings. The values are those of the pair with the highest work of separation less the cost of its two cuts, which is the potential's less what the bare slabs gain in DFT. Band edges are those of the unstrained bulk crystals in HSE06, plus any spin–orbit shift from r²SCAN in VASP, lined up by the atoms' potentials in each slab's middle, and followed to the interface along any field there.", "check_against_measurements": {"summary": "The valence offsets were compared with published measurements on 103 pairs, whatever face was measured, and the conduction offsets on 40, many of them derived from measured gaps. They were 0.91 and 0.93 eV off (root mean square). Half of the valence offsets were within 0.38 eV, but 19 missed by over 1 eV, and the worst by 3.9 eV. Sorted afterwards, those with a face that is said to be made neutral by a partly filled plane, or with a warning of a field, did no better than predicting no change, and those with a gap of over 6 eV were about 1.2 eV off. The work and the dipole are unchecked. About a fifth of the library was added after this comparison: most of its magnets, ordered alloys and semimetals, every crystal of over 24 atoms, and those with Pr, Nd or a noble gas.", "properties": {"valence offset": {"bar": "missed, with a mean error in a change of 0.92 eV, against a bar of 0.35 and 1.76 for predicting no change", "least_change_taken_as_resolved": "0.95 eV"}, "conduction offset": {"bar": "missed, with a mean error in a change of 0.70 eV, against a bar of 0.35 and 1.42 for predicting no change", "least_change_taken_as_resolved": "0.95 eV"}}}, "warnings": ["Nothing tests how far the two crystals would react in time, or whether this interface could be grown. Other faces, endings or oxygen contents can give very different values."], "caution": "Some of these results are doubtful; see the notes after them.", "substrate": {"formula": "Li3As", "space_group": "P6_3/mmc", "lattice_lengths_A": [4.345, 4.345, 7.748], "face": "(10-10)", "cells_in_the_ending": 1, "outer_planes_before_relaxing": "Li, Li₂As at 1.3 Å, Li₂As at 2.5 Å (the cut goes through a plane of Li₂, and leaves it partly filled, with Li)", "on_the_relaxed_bare_face": "each element's outermost atom lies at a depth of 0.0 Å for Li and 1.2 Å for As", "hse06_gap_eV": 1.08, "r2scan_rvv10_gap_without_spin_orbit_coupling_eV": 0.99, "spin_orbit_coupling_included": true, "bare_ionisation_energy_eV": 3.25, "bare_electron_affinity_eV": 2.17}, "film": {"formula": "BeO", "space_group": "P6_3mc", "lattice_lengths_A": [2.689, 2.689, 4.366], "face": "(10-10)", "cells_in_the_ending": 1, "outer_planes_before_relaxing": "BeO, BeO at 0.8 Å, BeO at 2.3 Å", "on_the_relaxed_bare_face": "each element's outermost atom lies at a depth of 0.0 Å for O and 0.2 Å for Be", "note": "The lattice lengths are the unstrained crystal's, and the bare levels the strained film's.", "hse06_gap_eV": 9.59, "r2scan_rvv10_gap_without_spin_orbit_coupling_eV": 8.51, "spin_orbit_coupling_included": false, "bare_ionisation_energy_eV": 8.48, "bare_electron_affinity_eV": -1.12}, "fit": "3 cells of BeO(10-10) on 1 of Li₃As(10-10), with [0001] along [1-210], in 33.7 Å² and 132 atoms; the film is strained by −0.5% and −3.9% in the plane and +1.1% along its normal", "values": {"valence_offset_eV": -4.99, "conduction_offset_eV": 3.52, "work_of_separation_J_per_m2": 0.84, "shortest_distance_across_A": 1.91, "interface_dipole_eV": 0.24, "alignment": "straddling (type I), with the lower conduction edge in Li₃As and the higher valence edge in Li₃As"}, "standard_errors": {}, "definitions": {"valence_offset_eV": "The film's valence edge less the substrate's.", "conduction_offset_eV": "The film's conduction edge less the substrate's.", "work_of_separation_J_per_m2": "The energy to part the interface into two relaxed slabs, with the film still strained.", "shortest_distance_across_A": "The shortest distance between an atom of the substrate and one of the film.", "interface_dipole_eV": "How far joining raises the film's levels against the substrate's, from where a common vacuum level puts them."}, "search": ["the learned potential PET-MAD, with D3's dispersion, relaxed 32 placings, and has a work of separation of 1.19 J/m² for this one", "Li₃As ends, before relaxing and in one cell of its face, in Li, Li₂As at 1.3 Å, Li₂As at 2.5 Å (the cut goes through a plane of Li₂, and leaves it partly filled, with Li)", "BeO ends, before relaxing and in one cell of its face, in BeO, BeO at 0.8 Å, BeO at 2.3 Å"], "other_endings": [], "bonding": "shortest distance across 1.91 Å (O–Li, the film's atom first); contacts within 1.17 times their covalent radii and 0.7 Å of both atoms' shortest: O–Li 8.9 per nm² at 1.91–2.01 Å, Be–Li 5.9 per nm² at 2.30–2.55 Å, Be–As 3.0 per nm² at 2.49 Å", "structure": {"cell_A": [[4.345, 0.0, 0.0], [0.0, 7.748, 0.0], [0.0, 0.0, 51.84]], "symbols": "Li Li Li As Li Li As Li Li Li Li As Li Li As Li Li Li Li As Li Li As Li Li Li Li As Li Li As Li Li Li Li As Li Li As Li Li Li Li As Li Li As Li Be O Be O Be O Be O Be O Be O Be O Be O Be O Be O Be O Be O Be O Be O Be O Be O Be O Be O Be O Be O Be O Be O Be O Be O Be O Be O Be O Be O Be O Be O Be O Be O Be O Be O Be O Be O Be O Be O Be O Be O Be O Be O", "substrate_atoms": 48, "positions_from_the_learned_potential_A": [[0.01, 5.81, 6.6], [2.17, 3.29, 7.91], [2.18, 0.58, 7.91], [2.18, 5.81, 7.85], [4.34, 4.53, 9.07], [0.0, 7.09, 9.07], [0.0, 1.93, 8.92], [2.17, 5.81, 10.32], [2.17, 1.93, 10.27], [4.34, 3.22, 11.53], [4.34, 0.65, 11.53], [0.0, 5.81, 11.56], [2.17, 4.53, 12.77], [2.17, 7.1, 12.77], [2.17, 1.94, 12.77], [4.34, 5.81, 14.03], [4.34, 1.94, 14.03], [2.17, 3.22, 15.28], [2.17, 0.65, 15.28], [2.17, 5.81, 15.28], [0.0, 4.53, 16.54], [0.0, 7.1, 16.54], [0.0, 1.94, 16.54], [2.17, 5.81, 17.79], [2.17, 1.94, 17.79], [4.34, 3.22, 19.05], [4.34, 0.65, 19.05], [4.34, 5.81, 19.05], [2.17, 4.53, 20.3], [2.17, 7.1, 20.3], [2.17, 1.94, 20.3], [4.34, 5.81, 21.55], [4.34, 1.94, 21.55], [2.17, 3.22, 22.81], [2.17, 0.65, 22.81], [2.17, 5.81, 22.81], [4.34, 4.53, 24.11], [4.34, 7.04, 23.98], [4.34, 1.9, 24.03], [2.16, 6.12, 25.37], [2.17, 1.89, 25.33], [4.34, 3.13, 26.44], [0.01, 0.59, 26.43], [4.33, 5.69, 26.48], [2.16, 4.56, 27.42], [4.3, 7.24, 28.59], [2.16, 1.81, 27.84], [4.32, 2.6, 28.92], [3.86, 2.73, 44.99], [2.39, 2.74, 45.24], [1.85, 1.44, 44.56], [0.21, 1.44, 44.47], [4.0, 1.44, 42.85], [2.38, 1.44, 42.91], [1.85, 2.73, 42.12], [0.21, 2.73, 42.09], [4.01, 2.74, 40.55], [2.38, 2.73, 40.56], [1.84, 1.44, 39.76], [0.2, 1.44, 39.74], [4.01, 1.44, 38.19], [2.38, 1.44, 38.21], [1.84, 2.74, 37.4], [0.2, 2.73, 37.38], [4.01, 2.74, 35.84], [2.38, 2.73, 35.85], [1.84, 1.44, 35.05], [0.2, 1.44, 35.03], [4.02, 1.44, 33.51], [2.39, 1.44, 33.5], [1.83, 0.18, 32.72], [0.21, 0.15, 32.69], [4.03, 2.72, 31.18], [2.39, 2.72, 31.16], [1.8, 1.47, 30.3], [0.23, 1.45, 30.4], [3.86, 5.32, 44.99], [2.39, 5.32, 45.24], [1.85, 4.03, 44.56], [0.21, 4.03, 44.47], [4.0, 4.03, 42.85], [2.38, 4.03, 42.91], [1.85, 5.32, 42.12], [0.21, 5.32, 42.09], [4.01, 5.32, 40.55], [2.38, 5.32, 40.56], [1.84, 4.03, 39.76], [0.2, 4.02, 39.74], [4.01, 4.03, 38.19], [2.38, 4.03, 38.21], [1.84, 5.32, 37.4], [0.2, 5.32, 37.38], [4.01, 5.32, 35.84], [2.38, 5.32, 35.85], [1.84, 4.03, 35.05], [0.2, 4.02, 35.03], [4.02, 4.03, 33.5], [2.38, 4.03, 33.49], [1.83, 2.72, 32.74], [0.21, 2.74, 32.71], [4.02, 5.3, 31.05], [2.38, 5.31, 31.09], [1.71, 3.99, 30.61], [0.22, 3.99, 30.34], [3.86, 0.15, 44.99], [2.39, 0.15, 45.24], [1.85, 6.61, 44.56], [0.21, 6.61, 44.47], [4.0, 6.61, 42.85], [2.38, 6.61, 42.91], [1.85, 0.15, 42.12], [0.21, 0.15, 42.09], [4.01, 0.15, 40.55], [2.38, 0.15, 40.56], [1.84, 6.61, 39.76], [0.2, 6.61, 39.74], [4.01, 6.61, 38.19], [2.38, 6.61, 38.21], [1.84, 0.15, 37.4], [0.2, 0.15, 37.38], [4.01, 0.15, 35.84], [2.38, 0.15, 35.85], [1.84, 6.61, 35.05], [0.2, 6.61, 35.03], [4.02, 6.61, 33.49], [2.38, 6.61, 33.47], [1.82, 5.31, 32.75], [0.21, 5.31, 32.65], [4.03, 0.18, 31.12], [2.39, 0.17, 31.1], [1.71, 6.63, 30.65], [0.23, 6.62, 30.33]], "relaxed_positions_A": [[0.01, 5.81, 6.6], [2.17, 3.29, 7.91], [2.18, 0.58, 7.91], [2.18, 5.81, 7.85], [4.34, 4.53, 9.07], [0.0, 7.09, 9.07], [0.0, 1.93, 8.92], [2.17, 5.81, 10.32], [2.17, 1.93, 10.27], [4.34, 3.22, 11.53], [4.34, 0.65, 11.53], [0.0, 5.81, 11.56], [2.17, 4.53, 12.77], [2.17, 7.1, 12.77], [2.17, 1.94, 12.77], [4.34, 5.81, 14.03], [4.34, 1.94, 14.03], [2.17, 3.22, 15.28], [2.17, 0.65, 15.28], [2.17, 5.81, 15.28], [0.0, 4.53, 16.54], [0.0, 7.1, 16.54], [0.0, 1.94, 16.54], [2.17, 5.81, 17.79], [2.17, 1.94, 17.79], [4.34, 3.22, 19.05], [4.34, 0.65, 19.05], [4.34, 5.81, 19.05], [2.17, 4.53, 20.3], [2.17, 7.1, 20.3], [2.17, 1.94, 20.3], [4.34, 5.81, 21.55], [4.34, 1.94, 21.55], [2.17, 3.22, 22.81], [2.17, 0.65, 22.81], [2.17, 5.81, 22.81], [4.34, 4.55, 24.12], [4.34, 7.06, 23.98], [4.35, 1.91, 24.06], [2.17, 6.09, 25.36], [2.18, 1.93, 25.34], [4.35, 3.17, 26.46], [0.04, 0.6, 26.42], [4.34, 5.72, 26.55], [2.17, 4.6, 27.46], [4.23, 7.27, 28.62], [2.18, 1.86, 27.88], [4.33, 2.61, 28.93], [3.87, 2.7, 45.03], [2.4, 2.71, 45.28], [1.85, 1.41, 44.6], [0.21, 1.41, 44.51], [4.0, 1.41, 42.9], [2.38, 1.41, 42.95], [1.85, 2.7, 42.16], [0.21, 2.7, 42.14], [4.01, 2.71, 40.59], [2.38, 2.7, 40.61], [1.84, 1.41, 39.8], [0.21, 1.41, 39.79], [4.01, 1.41, 38.24], [2.38, 1.41, 38.25], [1.84, 2.71, 37.45], [0.21, 2.7, 37.43], [4.01, 2.71, 35.88], [2.38, 2.7, 35.9], [1.84, 1.41, 35.09], [0.21, 1.41, 35.08], [4.02, 1.41, 33.53], [2.38, 1.41, 33.55], [1.84, 0.14, 32.74], [0.21, 0.12, 32.73], [4.02, 2.69, 31.2], [2.39, 2.69, 31.21], [1.8, 1.44, 30.3], [0.23, 1.43, 30.44], [3.87, 5.29, 45.03], [2.4, 5.29, 45.28], [1.85, 4.0, 44.6], [0.21, 4.0, 44.51], [4.0, 4.0, 42.9], [2.38, 4.0, 42.95], [1.85, 5.29, 42.16], [0.21, 5.29, 42.14], [4.01, 5.29, 40.59], [2.38, 5.29, 40.61], [1.84, 4.0, 39.8], [0.21, 3.99, 39.79], [4.01, 4.0, 38.24], [2.38, 4.0, 38.25], [1.84, 5.29, 37.45], [0.21, 5.29, 37.43], [4.01, 5.29, 35.88], [2.38, 5.29, 35.9], [1.84, 4.0, 35.09], [0.21, 3.99, 35.08], [4.02, 4.0, 33.53], [2.38, 4.0, 33.54], [1.84, 2.69, 32.76], [0.21, 2.71, 32.76], [4.02, 5.27, 31.06], [2.38, 5.28, 31.12], [1.73, 3.95, 30.58], [0.22, 3.96, 30.39], [3.87, 0.12, 45.03], [2.4, 0.12, 45.28], [1.85, 6.58, 44.6], [0.21, 6.58, 44.51], [4.0, 6.58, 42.9], [2.38, 6.58, 42.95], [1.85, 0.12, 42.16], [0.21, 0.12, 42.14], [4.01, 0.12, 40.59], [2.38, 0.12, 40.61], [1.84, 6.58, 39.8], [0.21, 6.58, 39.79], [4.01, 6.58, 38.24], [2.38, 6.58, 38.25], [1.84, 0.12, 37.45], [0.21, 0.12, 37.43], [4.01, 0.12, 35.88], [2.38, 0.12, 35.9], [1.84, 6.58, 35.09], [0.21, 6.58, 35.08], [4.02, 6.58, 33.51], [2.38, 6.58, 33.52], [1.83, 5.28, 32.76], [0.21, 5.29, 32.7], [4.02, 0.15, 31.14], [2.38, 0.13, 31.14], [1.71, 6.59, 30.63], [0.22, 6.6, 30.37]], "largest_force_eV_per_A": 0.078}, "notes_on_the_results": {"warnings": ["Li₃As's bare levels, and so the dipole, are those of its partly filled plane, and may be far from a real surface's. So may the line-up, where the crystals hardly bond.", "The joined cell has rearranged, moving an atom of Li in Li₃As by 2.4 Å, and another search could end elsewhere."]}, "run_times": ["structure search with the learned potential PET-MAD and D3 (132 atoms): 473 s on 16 vCPUs (AMD EPYC).", "r²SCAN+rVV10 potentials and edges of a bulk crystal in our DFT code, 2 runs (4 to 8 atoms): 3 to 4 s each on 16 vCPUs (AMD EPYC).", "HSE06 band edges of a bulk crystal in our DFT code, 2 runs (4 to 8 atoms): 4 to 6 s each on 16 vCPUs (AMD EPYC).", "r²SCAN+rVV10 relaxation of a slab in our DFT code, 3 runs (48 to 132 atoms): 34 to 228 s each on 16 vCPUs (AMD EPYC).", "r²SCAN+rVV10 single point of a slab in our DFT code, 3 runs (48 to 132 atoms): 25 to 134 s each on 16 vCPUs (AMD EPYC, Intel Xeon)."]}